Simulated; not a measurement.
{"formula": "Ba6As3Br2Cl", "space_group": "P-3m1", "property": "effective masses", "method": {"name": "r²SCAN+rVV10 without spin–orbit coupling or phonons, as the bare bands' conductivity masses, averaged over each edge's carriers at 300 K", "program": "The DFT code and BoltzTraP2 26.3.1", "known_error": "We have no test on bands as narrow as its holes', whose masses depend strongly on the functional, and whose real carriers often hop as small polarons, while in our tests the electrons' masses of 12 semiconductors were 8% off HSE06's."}, "notes": ["A carrier's mass is the harmonic mean over directions.", "The distance to the next band is the least at one k-point, among the states within 0.1 eV of the edge.", "The remaining notes are on the crystal's structure and ground state.", "The gap in r²SCAN+rVV10 is typically 20 to 30% too narrow, by our tests."], "values": {"electron_mass_mₑ": 0.46, "electron_masses_by_direction_mₑ": {"in the ab plane": 0.47, "along c": 0.46}, "electron_density_of_states_mass_mₑ": 1.1, "effective_density_of_conduction_states_at_300_K_per_cm3": 2.9e+19, "conduction_bottom_at": "M", "distance_to_the_next_conduction_band_eV": 0.15, "hole_mass_mₑ": 3.3, "hole_masses_by_direction_mₑ": {"in the ab plane": 2.4, "along c": 12}, "hole_density_of_states_mass_mₑ": 10, "effective_density_of_valence_states_at_300_K_per_cm3": 8.4e+20, "valence_top_at": "M", "distance_to_the_next_valence_band_eV": 0.0}, "structure": {"cell": {"a": 4.75, "c": 22.922}, "sites": [["Ba", "2c", 0, 0, 0.2645], ["Ba", "2d", "1/3", "2/3", 0.0747], ["Ba", "2d", "1/3", "2/3", 0.5861], ["As", "1a", 0, 0, 0], ["As", "2d", "1/3", "2/3", 0.3392], ["Br", "2d", "1/3", "2/3", 0.8304], ["Cl", "1b", 0, 0, 0.5]], "relaxed_in": "r²SCAN+rVV10", "starting_structure": "a guess, made by putting other elements into another crystal's structure, and relaxing or resizing it with learned potentials"}, "ground_state": {"method": "r²SCAN+rVV10", "program": "dft", "energy_above_hull_meV_per_atom": 0, "magnetic_order": "none"}, "run_times": {"this_property": ["r²SCAN+rVV10 single point with band energies, 2 runs (12 atoms, 25 k-points): 8 s (bands at 19 k-points) and 8 s (bands at 1 k-point) on 4 vCPUs.", "r²SCAN+rVV10 single point with band energies, 5 runs (12 atoms, 25 k-points): from 15 s (bands at 120 k-points) to 47 s (bands at 320 k-points) on 16 vCPUs (Intel Xeon), summing to 2.5 min.", "BoltzTraP2, band interpolation and Boltzmann transport (12 atoms, 11 bands, 484 irreducible k-points): 15 s on 4 vCPUs (AMD EPYC).", "Together these used 41 vCPU-minutes."]}}